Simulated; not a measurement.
{"material": "Pnma PtSi(101) on I-42d AgGaS₂(110)", "family": "metals on semiconductors and insulators", "design": {"substrate": "AgGaS2", "film": "PtSi", "fit": 1}, "method": "One abrupt interface between two stoichiometric slabs in vacuum, at 0 K, with the film strained to the substrate. Indices are on the axes of each space group's standard setting. Each crystal was relaxed beforehand in r²SCAN+rVV10 in VASP. The learned potential PET-MAD ranked its faces and endings, and with D3 chose the arrangement, and but for magnetic metals and some other magnets set the film's thinning and inner displacements and each slab's far face, which DFT holds as they are. r²SCAN+rVV10 in our DFT code (PAW, 480 eV, dipole correction) relaxed up to 6 Å on each side of the interface, and the same atoms of each slab alone, for up to three pairs of endings. The values are those of the pair with the highest work of separation less the cost of its two cuts, which is the potential's less what the bare slabs gain in DFT. Band edges are those of the unstrained bulk crystals in HSE06, plus any spin–orbit shift from r²SCAN in VASP, lined up by the atoms' potentials in each slab's middle, and followed to the interface along any field there.", "check_against_measurements": {"summary": "The barriers were compared with published measurements on 249 pairs, whatever face was measured and with a pair's two barriers related by its measured gap, and were 0.45 eV off for electrons and 0.53 for holes (root mean square), with the largest misses on wide gaps. Their differences between two substrates under one metal beat predicting none, though for electrons only narrowly without the gaps of over 5 eV, but those between two metals on one substrate didn't: they were 0.44 eV off against 0.38, though 70% of those measured at 0.2 eV or more had the right sign. The works were compared with those of 62 pairs, mostly from liquid drops on ceramics or glass and then raised by 28% (the median by which the solid metals' calculated surface energies exceed their liquids' measured surface tensions), and were 0.76 J/m² too high on average, most of all on nitrides, SiC and diamond, and their differences were worse than predicting none (1.04 against 0.54 J/m²). The dipole is unchecked. Where two metals' barriers were calculated to differ by 0.65 eV or more, the measured difference was typically a third of that, so a ranking of metals is the calculation's, and may not hold in real contacts. The 25 electron barriers that were calculated at 0.6 eV or less, with 1.5 eV or more for holes, were 0.5 eV too low on average. About a fifth of the library was added after this comparison: most of its magnets, ordered alloys and semimetals, every crystal of over 24 atoms, and those with Pr, Nd or a noble gas. Eleven electron barriers with those metals, seven of them Cr's, were then 0.77 eV off, or 0.43 without Cr on BN, which was 2.2 eV too low. Three more were stopped unfinished.", "properties": {"electron barrier": {"bar": "missed, with an error in a change of substrate of 0.63 eV, against a bar of 0.40 and 1.31 for predicting no change", "least_change_taken_as_resolved": "0.65 eV"}, "hole barrier": {"bar": "missed, with an error in a change of substrate of 0.80 eV, against a bar of 0.40 and 1.71 for predicting no change", "least_change_taken_as_resolved": "0.8 eV"}}, "failed": {"a barrier's change between two metals on one substrate": "an error of 0.44 eV, against a bar of 0.40 and 0.38 for predicting no change", "work of separation": "an error in a change of 1.04 J/m², against a bar of 0.45 and 0.54 for predicting no change"}}, "known_limit": "Against measurements of liquid metals on crystals with a gap, this method's works of separation did worse than predicting no change. They are those of ideal, clean faces, and can be many times the measured ones, above all on diamond, SiC and nitrides. Our DFT code often warns that a k-mesh, which is shifted off Γ, lacks the crystal's symmetry. For 107 bulk crystals with that warning, the HSE06 gaps were within 0.1 eV of VASP's. Its effect on the slabs is untested.", "warnings": ["Nothing tests how far the two crystals would react in time, or whether this interface could be grown. Other faces, endings or oxygen contents can give very different values."], "caution": "Some of these results are doubtful; see the notes after them.", "substrate": {"formula": "AgGaS2", "space_group": "I-42d", "lattice_lengths_A": [5.735, 5.735, 10.313], "face": "(110)", "cells_in_the_ending": 1, "outer_planes_before_relaxing": "AgGaS, S at 0.3 Å, AgGaS at 2.1 Å, S at 2.3 Å", "on_the_relaxed_bare_face": "each element's outermost atom lies at a depth of 0.0 Å for S, 1.0 Å for Ag and 1.0 Å for Ga", "hse06_gap_eV": 2.27, "r2scan_rvv10_gap_without_spin_orbit_coupling_eV": 1.56, "spin_orbit_coupling_included": true, "bare_ionisation_energy_eV": 6.52, "bare_electron_affinity_eV": 4.25}, "film": {"formula": "PtSi", "space_group": "Pnma", "lattice_lengths_A": [5.611, 3.606, 5.932], "face": "(101)", "cells_in_the_ending": 1, "outer_planes_before_relaxing": "Pt₂Si, Si at 0.9 Å, Si at 1.7 Å, Pt₂Si at 2.5 Å", "on_the_relaxed_bare_face": "each element's outermost atom lies at a depth of 0.0 Å for Si and 0.2 Å for Pt", "note": "The lattice lengths are the unstrained crystal's, and the bare levels the strained film's.", "bare_work_function_eV": 5.16}, "fit": "3 cells of PtSi(101) on 2 of AgGaS₂(110), with [10-1] along [1-10], in 83.6 Å² and 160 atoms; the film is strained by −0.7% and −4.7% in the plane and +3.0% along its normal", "values": {"electron_barrier_eV": 0.86, "hole_barrier_eV": 1.42, "work_of_separation_J_per_m2": 1.33, "shortest_distance_across_A": 2.21, "interface_dipole_eV": 0.06}, "standard_errors": {}, "definitions": {"electron_barrier_eV": "The substrate's conduction edge less the Fermi level.", "hole_barrier_eV": "The Fermi level less the substrate's valence edge.", "work_of_separation_J_per_m2": "The energy to part the interface into two relaxed slabs, with the film still strained.", "shortest_distance_across_A": "The shortest distance between an atom of the substrate and one of the film.", "interface_dipole_eV": "How far joining raises the film's levels against the substrate's, from where a common vacuum level puts them."}, "search": ["the learned potential PET-MAD, with D3's dispersion, relaxed 32 placings, and has a work of separation of 1.29 J/m² for this one", "AgGaS₂ ends, before relaxing and in one cell of its face, in AgGaS, S at 0.3 Å, AgGaS at 2.1 Å, S at 2.3 Å", "PtSi ends, before relaxing and in one cell of its face, in Pt₂Si, Si at 0.9 Å, Si at 1.7 Å, Pt₂Si at 2.5 Å"], "other_endings": [], "bonding": "shortest distance across 2.21 Å (Si–S, the film's atom first); contacts within 1.17 times their covalent radii and 0.7 Å of both atoms' shortest: Si–S 2.4 per nm² at 2.21–2.40 Å, Pt–Ga 2.4 per nm² at 2.42–2.49 Å, Pt–S 4.8 per nm² at 2.46–2.60 Å, Si–Ag 3.6 per nm² at 2.68–2.82 Å, Si–Ga 1.2 per nm² at 2.70 Å, Pt–Ag 3.6 per nm² at 2.78–2.98 Å", "structure": {"cell_A": [[5.013, 6.375, 0.0], [-8.107, 6.375, 0.0], [0.0, 0.0, 48.0]], "symbols": "S Ag Ga S S Ag Ga S S Ag Ga S S Ag Ga S S Ag Ga S S Ag Ga S S Ag Ga S S Ag Ga S S Ag Ga S S Ag Ga S S Ag Ga S S Ag Ga S S Ag Ga S S Ag Ga S S Ag Ga S S Ag Ga S S Ag Ga S S Ag Ga S S Ag Ga S S Ag Ga S S Ag Ga S S Ag Ga S Pt Pt Si Si Si Si Pt Pt Pt Pt Si Si Si Si Pt Pt Pt Pt Si Si Si Si Pt Pt Pt Pt Si Si Si Si Pt Pt Pt Pt Si Si Si Si Pt Pt Pt Pt Si Si Si Si Pt Pt Pt Pt Si Si Si Si Pt Pt Pt Pt Si Si Si Si Pt Pt Pt Pt Si Si Si Si Pt Pt", "substrate_atoms": 88, "positions_from_the_learned_potential_A": [[2.85, 5.71, 7.12], [2.27, 3.53, 8.09], [4.55, 6.54, 8.15], [0.04, 2.32, 7.77], [-0.56, 5.52, 9.54], [-4.6, 6.26, 9.43], [-0.79, 3.25, 9.66], [-4.47, 8.81, 9.88], [0.32, 2.53, 11.55], [-0.02, 0.02, 11.73], [2.5, 3.18, 11.71], [2.63, 5.46, 11.82], [-4.68, 8.64, 13.58], [-0.77, 3.19, 13.73], [-4.83, 6.38, 13.73], [-0.44, 5.7, 13.88], [2.84, 5.7, 15.6], [2.51, 3.19, 15.76], [0.0, 0.0, 15.76], [0.14, 2.27, 15.91], [-0.63, 5.46, 17.63], [-4.83, 6.38, 17.79], [-0.77, 3.19, 17.79], [-4.49, 8.89, 17.94], [0.33, 2.51, 19.66], [0.0, 0.0, 19.81], [2.51, 3.19, 19.81], [2.65, 5.46, 19.97], [-4.68, 8.64, 21.69], [-0.77, 3.19, 21.84], [-4.83, 6.38, 21.84], [-0.44, 5.7, 21.99], [2.88, 5.65, 23.67], [-5.59, 9.54, 23.89], [0.01, 0.05, 23.84], [0.14, 2.32, 24.05], [-0.78, 5.5, 25.82], [-4.72, 6.03, 26.18], [-0.9, 3.22, 25.88], [-4.51, 8.59, 25.96], [0.31, 2.7, 27.74], [0.11, 0.21, 27.66], [-5.42, 9.11, 27.99], [2.87, 5.09, 27.95], [-3.71, 5.71, 7.12], [-4.29, 3.53, 8.09], [-2.01, 6.54, 8.15], [-1.5, 8.69, 7.77], [-2.11, 11.9, 9.54], [1.96, 6.26, 9.43], [-2.34, 9.62, 9.66], [-2.92, 2.44, 9.88], [-1.23, 8.91, 11.55], [-1.57, 6.39, 11.73], [0.95, 9.56, 11.71], [-3.93, 5.46, 11.82], [1.88, 8.64, 13.58], [-2.32, 9.56, 13.73], [1.73, 6.38, 13.73], [-7.0, 5.7, 13.88], [-3.72, 5.7, 15.6], [-4.05, 3.19, 15.76], [-1.55, 6.38, 15.76], [-1.4, 8.64, 15.91], [-2.18, 11.83, 17.63], [1.73, 6.38, 17.79], [-2.32, 9.56, 17.79], [-2.95, 2.51, 17.94], [-1.21, 8.89, 19.66], [-1.55, 6.38, 19.81], [-4.05, 3.19, 19.81], [-3.91, 5.46, 19.97], [1.88, 8.64, 21.69], [-2.32, 9.56, 21.84], [1.73, 6.38, 21.84], [-7.0, 5.7, 21.99], [-3.73, 5.72, 23.73], [-4.04, 3.24, 23.85], [-1.56, 6.41, 23.86], [-1.38, 8.67, 24.03], [-2.14, 11.79, 25.67], [1.67, 6.02, 25.87], [-2.44, 9.52, 25.85], [2.07, 8.58, 25.89], [-1.38, 9.07, 27.79], [-0.57, 6.51, 28.25], [0.98, 9.03, 27.81], [-3.54, 4.94, 28.09], [-3.21, 5.08, 40.79], [0.67, 7.23, 40.74], [-2.88, 2.73, 40.88], [-0.77, 5.4, 40.19], [-0.85, 8.07, 39.21], [-3.75, 4.39, 38.63], [-2.27, 6.27, 38.29], [1.61, 8.43, 38.27], [-0.8, 8.14, 36.73], [-1.95, 3.89, 36.68], [-0.48, 5.77, 36.5], [1.62, 8.45, 35.86], [-3.48, 4.73, 35.01], [-1.37, 7.38, 34.39], [0.09, 9.29, 34.2], [-1.08, 4.99, 34.13], [-3.5, 4.72, 32.58], [0.35, 6.9, 32.62], [1.86, 8.71, 32.29], [-0.97, 5.08, 31.67], [-1.14, 7.66, 30.82], [-4.18, 4.0, 30.19], [-2.6, 5.85, 30.13], [1.21, 7.97, 30.04], [-5.92, 7.21, 40.79], [-2.03, 9.36, 40.74], [-5.58, 4.85, 40.88], [-3.47, 7.53, 40.19], [-3.55, 10.2, 39.21], [-6.46, 6.51, 38.63], [-4.98, 8.4, 38.29], [-1.09, 10.56, 38.27], [-3.51, 10.27, 36.73], [-4.65, 6.02, 36.68], [-3.18, 7.89, 36.5], [-1.08, 10.57, 35.86], [-6.18, 6.85, 35.01], [-4.1, 9.53, 34.37], [-2.59, 11.4, 34.17], [-3.78, 7.14, 34.17], [-6.18, 6.91, 32.56], [-2.28, 8.98, 32.6], [-0.88, 10.92, 32.27], [-3.71, 7.16, 31.73], [-3.86, 9.8, 30.85], [-6.7, 6.2, 30.07], [-5.25, 8.02, 30.15], [-1.52, 10.25, 30.08], [-0.51, 2.96, 40.79], [3.37, 5.11, 40.74], [-0.18, 0.6, 40.88], [1.93, 3.28, 40.19], [1.85, 5.95, 39.21], [-1.05, 2.26, 38.63], [0.43, 4.15, 38.29], [4.31, 6.31, 38.27], [1.9, 6.02, 36.73], [0.75, 1.77, 36.68], [2.22, 3.64, 36.5], [4.32, 6.32, 35.86], [-0.78, 2.6, 35.01], [1.31, 5.28, 34.35], [2.78, 7.14, 34.18], [1.6, 2.9, 34.15], [-0.76, 2.6, 32.56], [3.09, 4.71, 32.62], [4.57, 6.59, 32.28], [1.61, 3.04, 31.62], [1.52, 5.61, 29.64], [-1.43, 1.79, 30.24], [0.02, 3.76, 29.99], [4.06, 5.79, 30.12]], "relaxed_positions_A": [[2.85, 5.71, 7.12], [2.27, 3.53, 8.09], [4.55, 6.54, 8.15], [0.04, 2.32, 7.77], [-0.56, 5.52, 9.54], [-4.6, 6.26, 9.43], [-0.79, 3.25, 9.66], [-4.47, 8.81, 9.88], [0.32, 2.53, 11.55], [-0.02, 0.02, 11.73], [2.5, 3.18, 11.71], [2.63, 5.46, 11.82], [-4.68, 8.64, 13.58], [-0.77, 3.19, 13.73], [-4.83, 6.38, 13.73], [-0.44, 5.7, 13.88], [2.84, 5.7, 15.6], [2.51, 3.19, 15.76], [0.0, 0.0, 15.76], [0.14, 2.27, 15.91], [-0.63, 5.46, 17.63], [-4.83, 6.38, 17.79], [-0.77, 3.19, 17.79], [-4.49, 8.89, 17.94], [0.33, 2.51, 19.66], [0.0, 0.0, 19.81], [2.51, 3.19, 19.81], [2.65, 5.46, 19.97], [-4.68, 8.64, 21.69], [-0.77, 3.19, 21.84], [-4.83, 6.38, 21.84], [-0.44, 5.7, 21.99], [2.88, 5.66, 23.67], [-5.6, 9.56, 23.89], [0.01, 0.06, 23.84], [0.13, 2.32, 24.06], [-0.78, 5.49, 25.81], [-4.74, 6.04, 26.22], [-0.92, 3.21, 25.91], [-4.53, 8.61, 25.97], [0.27, 2.68, 27.78], [0.08, 0.16, 27.63], [-5.44, 9.09, 28.02], [2.81, 5.07, 28.0], [-3.71, 5.71, 7.12], [-4.29, 3.53, 8.09], [-2.01, 6.54, 8.15], [-1.5, 8.69, 7.77], [-2.11, 11.9, 9.54], [1.96, 6.26, 9.43], [-2.34, 9.62, 9.66], [-2.92, 2.44, 9.88], [-1.23, 8.91, 11.55], [-1.57, 6.39, 11.73], [0.95, 9.56, 11.71], [-3.93, 5.46, 11.82], [1.88, 8.64, 13.58], [-2.32, 9.56, 13.73], [1.73, 6.38, 13.73], [-7.0, 5.7, 13.88], [-3.72, 5.7, 15.6], [-4.05, 3.19, 15.76], [-1.55, 6.38, 15.76], [-1.4, 8.64, 15.91], [-2.18, 11.83, 17.63], [1.73, 6.38, 17.79], [-2.32, 9.56, 17.79], [-2.95, 2.51, 17.94], [-1.21, 8.89, 19.66], [-1.55, 6.38, 19.81], [-4.05, 3.19, 19.81], [-3.91, 5.46, 19.97], [1.88, 8.64, 21.69], [-2.32, 9.56, 21.84], [1.73, 6.38, 21.84], [-7.0, 5.7, 21.99], [-3.74, 5.73, 23.74], [-4.05, 3.26, 23.86], [-1.57, 6.4, 23.86], [-1.39, 8.66, 24.02], [-2.15, 11.78, 25.65], [1.69, 5.98, 25.89], [-2.45, 9.5, 25.85], [2.06, 8.55, 25.88], [-1.37, 9.05, 27.78], [-0.65, 6.48, 28.24], [1.0, 9.01, 27.82], [-3.47, 4.92, 28.05], [-3.17, 5.12, 40.8], [0.72, 7.27, 40.76], [-2.83, 2.77, 40.89], [-0.73, 5.44, 40.2], [-0.81, 8.11, 39.22], [-3.71, 4.43, 38.64], [-2.23, 6.31, 38.3], [1.66, 8.47, 38.28], [-0.76, 8.18, 36.74], [-1.9, 3.93, 36.69], [-0.44, 5.81, 36.51], [1.66, 8.49, 35.87], [-3.44, 4.77, 35.02], [-1.34, 7.4, 34.38], [0.12, 9.29, 34.23], [-1.04, 5.01, 34.14], [-3.49, 4.7, 32.61], [0.38, 6.9, 32.61], [1.87, 8.73, 32.27], [-0.97, 5.08, 31.69], [-1.14, 7.65, 30.76], [-4.18, 3.99, 30.15], [-2.6, 5.81, 30.17], [1.22, 7.95, 30.06], [-5.87, 7.25, 40.8], [-1.99, 9.4, 40.76], [-5.54, 4.89, 40.89], [-3.43, 7.57, 40.2], [-3.51, 10.24, 39.22], [-6.41, 6.55, 38.64], [-4.93, 8.44, 38.3], [-1.05, 10.6, 38.28], [-3.46, 10.31, 36.74], [-4.61, 6.06, 36.69], [-3.14, 7.93, 36.51], [-1.04, 10.61, 35.87], [-6.14, 6.89, 35.02], [-4.06, 9.56, 34.35], [-2.57, 11.41, 34.19], [-3.73, 7.16, 34.16], [-6.16, 6.9, 32.6], [-2.24, 8.99, 32.58], [-0.85, 10.94, 32.26], [-3.69, 7.17, 31.72], [-3.86, 9.79, 30.85], [-6.68, 6.18, 29.95], [-5.26, 7.99, 30.17], [-1.54, 10.23, 30.09], [-0.47, 3.0, 40.8], [3.42, 5.15, 40.76], [-0.13, 0.64, 40.89], [1.98, 3.32, 40.2], [1.89, 5.99, 39.22], [-1.01, 2.3, 38.64], [0.47, 4.19, 38.3], [4.36, 6.35, 38.28], [1.94, 6.06, 36.74], [0.8, 1.81, 36.69], [2.26, 3.68, 36.51], [4.37, 6.36, 35.87], [-0.73, 2.64, 35.02], [1.35, 5.31, 34.36], [2.8, 7.18, 34.18], [1.64, 2.93, 34.15], [-0.75, 2.6, 32.56], [3.1, 4.75, 32.61], [4.61, 6.6, 32.28], [1.65, 3.05, 31.61], [1.44, 5.58, 29.65], [-1.43, 1.76, 30.25], [-0.01, 3.71, 30.05], [4.11, 5.79, 30.12]], "largest_force_eV_per_A": 0.037}, "notes_on_the_results": {"warnings": ["The crystals have begun to react or mix, and the values include that. These atoms have lost at least half of their shortest bonds to their own crystal, and are bonded to the other: 1 Si of PtSi (from Pt to S)."]}, "run_times": ["structure search with the learned potential PET-MAD and D3 (160 atoms): 213 s on 16 vCPUs (Intel Xeon).", "r²SCAN+rVV10 potentials and edges of a bulk crystal in our DFT code (8 atoms): 6 s on 16 vCPUs (AMD EPYC).", "HSE06 band edges of a bulk crystal in our DFT code (8 atoms): 11 s on 16 vCPUs (AMD EPYC).", "r²SCAN+rVV10 relaxation of a slab in our DFT code, 3 runs (72 to 160 atoms): 72 to 292 s each on 16 vCPUs (AMD EPYC).", "r²SCAN+rVV10 single point of a slab in our DFT code, 3 runs (72 to 160 atoms): 74 to 335 s each on 16 vCPUs (AMD EPYC)."]}